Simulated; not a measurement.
{"material": "P-62m Pd₂Si(11-21) on I-42d AgGaTe₂(110)", "family": "metals on semiconductors and insulators", "design": {"substrate": "AgGaTe2", "film": "Pd2Si", "fit": 1}, "method": "One abrupt interface between two stoichiometric slabs in vacuum, at 0 K, with the film strained to the substrate. Indices are on the axes of each space group's standard setting. Each crystal was relaxed beforehand in r²SCAN+rVV10 in VASP. The learned potential PET-MAD ranked its faces and endings, and with D3 chose the arrangement, and but for magnetic metals and some other magnets set the film's thinning and inner displacements and each slab's far face, which DFT holds as they are. r²SCAN+rVV10 in our DFT code (PAW, 480 eV, dipole correction) relaxed up to 6 Å on each side of the interface, and the same atoms of each slab alone, for up to three pairs of endings. The values are those of the pair with the highest work of separation less the cost of its two cuts, which is the potential's less what the bare slabs gain in DFT. Band edges are those of the unstrained bulk crystals in HSE06, plus any spin–orbit shift from r²SCAN in VASP, lined up by the atoms' potentials in each slab's middle, and followed to the interface along any field there.", "check_against_measurements": {"summary": "The barriers were compared with published measurements on 249 pairs, whatever face was measured and with a pair's two barriers related by its measured gap, and were 0.45 eV off for electrons and 0.53 for holes (root mean square), with the largest misses on wide gaps. Their differences between two substrates under one metal beat predicting none, though for electrons only narrowly without the gaps of over 5 eV, but those between two metals on one substrate didn't: they were 0.44 eV off against 0.38, though 70% of those measured at 0.2 eV or more had the right sign. The works were compared with those of 62 pairs, mostly from liquid drops on ceramics or glass and then raised by 28% (the median by which the solid metals' calculated surface energies exceed their liquids' measured surface tensions), and were 0.76 J/m² too high on average, most of all on nitrides, SiC and diamond, and their differences were worse than predicting none (1.04 against 0.54 J/m²). The dipole is unchecked. Where two metals' barriers were calculated to differ by 0.65 eV or more, the measured difference was typically a third of that, so a ranking of metals is the calculation's, and may not hold in real contacts. The 25 electron barriers that were calculated at 0.6 eV or less, with 1.5 eV or more for holes, were 0.5 eV too low on average. About a fifth of the library was added after this comparison: most of its magnets, ordered alloys and semimetals, every crystal of over 24 atoms, and those with Pr, Nd or a noble gas. Eleven electron barriers with those metals, seven of them Cr's, were then 0.77 eV off, or 0.43 without Cr on BN, which was 2.2 eV too low. Three more were stopped unfinished.", "properties": {"electron barrier": {"bar": "missed, with an error in a change of substrate of 0.63 eV, against a bar of 0.40 and 1.31 for predicting no change", "least_change_taken_as_resolved": "0.65 eV"}, "hole barrier": {"bar": "missed, with an error in a change of substrate of 0.80 eV, against a bar of 0.40 and 1.71 for predicting no change", "least_change_taken_as_resolved": "0.8 eV"}}, "failed": {"a barrier's change between two metals on one substrate": "an error of 0.44 eV, against a bar of 0.40 and 0.38 for predicting no change", "work of separation": "an error in a change of 1.04 J/m², against a bar of 0.45 and 0.54 for predicting no change"}}, "known_limit": "Against measurements of liquid metals on crystals with a gap, this method's works of separation did worse than predicting no change. They are those of ideal, clean faces, and can be many times the measured ones, above all on diamond, SiC and nitrides. Our DFT code often warns that a k-mesh, which is shifted off Γ, lacks the crystal's symmetry. For 107 bulk crystals with that warning, the HSE06 gaps were within 0.1 eV of VASP's. Its effect on the slabs is untested.", "warnings": ["Nothing tests how far the two crystals would react in time, or whether this interface could be grown. Other faces, endings or oxygen contents can give very different values."], "caution": "Some of these results are doubtful; see the notes after them.", "substrate": {"formula": "AgGaTe2", "space_group": "I-42d", "lattice_lengths_A": [6.32, 6.32, 12.068], "face": "(110)", "cells_in_the_ending": 1, "outer_planes_before_relaxing": "AgGaTe₂, AgGaTe₂ at 2.3 Å", "on_the_relaxed_bare_face": "each element's outermost atom lies at a depth of 0.0 Å for Te, 1.2 Å for Ga and 1.2 Å for Ag", "hse06_gap_eV": 1.06, "r2scan_rvv10_gap_without_spin_orbit_coupling_eV": 0.77, "spin_orbit_coupling_included": true, "bare_ionisation_energy_eV": 5.2, "bare_electron_affinity_eV": 4.14}, "film": {"formula": "Pd2Si", "space_group": "P-62m", "lattice_lengths_A": [6.466, 6.466, 3.492], "face": "(11-21)", "cells_in_the_ending": 1, "outer_planes_before_relaxing": "Pd₂Si₂, Pd₃ at 0.6 Å, PdSi at 1.2 Å, Pd₂Si₂ at 2.5 Å", "on_the_relaxed_bare_face": "each element's outermost atom lies at a depth of 0.0 Å for Si and 0.0 Å for Pd", "note": "The lattice lengths are the unstrained crystal's, and the bare levels the strained film's.", "bare_work_function_eV": 5.08}, "fit": "2 cells of Pd₂Si(11-21) on 2 of AgGaTe₂(110), with [2-1-1-3] along [1-11], in 107.9 Å² and 170 atoms; the film is strained by +3.5% and −2.3% in the plane and −0.9% along its normal", "values": {"electron_barrier_eV": 0.51, "hole_barrier_eV": 0.55, "work_of_separation_J_per_m2": 1.08, "shortest_distance_across_A": 2.49, "interface_dipole_eV": 0.43}, "standard_errors": {}, "definitions": {"electron_barrier_eV": "The substrate's conduction edge less the Fermi level.", "hole_barrier_eV": "The Fermi level less the substrate's valence edge.", "work_of_separation_J_per_m2": "The energy to part the interface into two relaxed slabs, with the film still strained.", "shortest_distance_across_A": "The shortest distance between an atom of the substrate and one of the film.", "interface_dipole_eV": "How far joining raises the film's levels against the substrate's, from where a common vacuum level puts them."}, "search": ["the learned potential PET-MAD, with D3's dispersion, relaxed 32 placings, and has a work of separation of 1.18 J/m² for this one", "AgGaTe₂ ends, before relaxing and in one cell of its face, in AgGaTe₂, AgGaTe₂ at 2.3 Å", "Pd₂Si ends, before relaxing and in one cell of its face, in Pd₂Si₂, Pd₃ at 0.6 Å, PdSi at 1.2 Å, Pd₂Si₂ at 2.5 Å"], "other_endings": [], "bonding": "shortest distance across 2.49 Å (Si–Ag, the film's atom first); contacts within 1.17 times their covalent radii and 0.7 Å of both atoms' shortest: Si–Ag 1.9 per nm² at 2.49–2.93 Å, Pd–Ga 4.6 per nm² at 2.52–2.63 Å, Si–Te 1.9 per nm² at 2.54–2.67 Å, Pd–Te 6.5 per nm² at 2.65–3.15 Å, Pd–Ag 5.6 per nm² at 2.80–3.07 Å", "structure": {"cell_A": [[7.508, 0.0, 0.0], [3.13, 14.364, 0.0], [0.0, 0.0, 46.08]], "symbols": "Te Ag Ga Te Te Ag Ga Te Te Ag Ga Te Te Ag Ga Te Te Ag Ga Te Te Ag Ga Te Te Ag Ga Te Te Ag Ga Te Te Ag Ga Te Te Ag Ga Te Te Ag Ga Te Te Ag Ga Te Te Ag Ga Te Te Ag Ga Te Te Ag Ga Te Te Ag Ga Te Te Ag Ga Te Te Ag Ga Te Te Ag Ga Te Te Ag Ga Te Si Pd Pd Pd Pd Pd Pd Si Si Si Pd Pd Pd Pd Pd Pd Si Si Si Pd Pd Pd Pd Pd Pd Si Si Si Pd Pd Pd Pd Pd Pd Si Si Si Pd Pd Pd Pd Pd Pd Si Si Si Pd Pd Pd Pd Pd Pd Si Si Si Pd Pd Pd Pd Pd Pd Si Si Si Pd Pd Pd Pd Pd Pd Si Si Si Pd Pd Pd Pd Pd Pd Si Si Si Pd Pd Pd Pd Pd Pd Si Si", "substrate_atoms": 80, "positions_from_the_learned_potential_A": [[6.35, 6.2, 6.61], [3.17, 0.16, 7.83], [6.06, 3.99, 7.75], [3.78, 2.85, 7.22], [7.63, 2.63, 9.33], [3.36, 14.11, 9.16], [2.58, 3.6, 9.42], [2.8, 6.22, 9.53], [3.82, 2.63, 11.55], [6.41, 3.59, 11.63], [3.75, 0.0, 11.63], [6.58, 6.35, 11.71], [2.82, 6.35, 13.79], [2.66, 3.59, 13.87], [7.51, 0.0, 13.87], [7.58, 2.63, 13.94], [6.48, 6.22, 16.02], [3.75, -0.0, 16.1], [6.41, 3.59, 16.1], [3.92, 2.76, 16.18], [7.67, 2.76, 18.25], [0.0, 0.0, 18.33], [2.66, 3.59, 18.33], [2.73, 6.22, 18.41], [3.82, 2.63, 20.49], [6.41, 3.59, 20.57], [3.75, 0.0, 20.57], [6.58, 6.35, 20.65], [2.85, 6.37, 22.76], [2.76, 3.61, 22.88], [7.48, 0.03, 22.78], [7.67, 2.64, 22.85], [6.57, 6.19, 24.91], [1.67, 7.05, 25.25], [6.44, 3.55, 24.97], [4.02, 2.67, 25.18], [8.08, 3.1, 27.0], [10.4, 13.85, 27.41], [3.5, 3.43, 27.7], [3.6, 6.09, 27.03], [4.16, 13.38, 6.61], [8.49, 7.34, 7.83], [3.88, 11.17, 7.75], [9.1, 10.04, 7.22], [5.44, 9.81, 9.33], [5.55, 6.93, 9.16], [7.9, 10.78, 9.42], [8.12, 13.4, 9.53], [9.14, 9.81, 11.55], [4.22, 10.77, 11.63], [9.07, 7.18, 11.63], [4.39, 13.53, 11.71], [8.14, 13.53, 13.79], [7.98, 10.77, 13.87], [5.32, 7.18, 13.87], [5.39, 9.81, 13.94], [4.29, 13.4, 16.02], [1.56, 7.18, 16.1], [4.22, 10.77, 16.1], [9.24, 9.94, 16.18], [5.48, 9.94, 18.25], [5.32, 7.18, 18.33], [7.98, 10.77, 18.33], [8.05, 13.4, 18.41], [9.14, 9.81, 20.49], [4.22, 10.77, 20.57], [9.07, 7.18, 20.57], [4.39, 13.53, 20.65], [8.15, 13.48, 22.67], [7.94, 10.72, 22.8], [5.33, 7.25, 22.8], [5.33, 9.87, 22.94], [4.16, 13.45, 25.0], [6.74, 14.35, 24.82], [4.03, 10.8, 25.06], [9.12, 9.81, 25.11], [5.24, 10.0, 27.26], [7.09, 7.31, 27.48], [7.92, 10.65, 27.31], [7.76, 13.26, 27.11], [5.4, 0.69, 39.47], [10.01, 13.28, 39.46], [4.22, 11.21, 38.96], [3.07, 1.15, 39.01], [6.99, 10.22, 39.02], [9.29, 8.59, 38.49], [7.4, 12.99, 38.48], [9.2, 11.18, 38.58], [4.75, 13.63, 38.58], [5.3, 9.93, 37.29], [5.28, 0.91, 37.08], [10.25, 13.22, 36.71], [2.93, 10.38, 36.65], [5.4, 12.3, 36.66], [7.69, 10.7, 36.31], [2.57, 0.67, 36.26], [7.57, 13.27, 36.03], [7.46, 1.32, 36.03], [3.79, 11.84, 34.9], [5.34, 9.98, 34.85], [5.54, 0.71, 34.38], [8.95, 12.27, 34.34], [3.87, 14.19, 34.33], [6.14, 12.52, 33.93], [2.58, 9.76, 33.96], [2.95, 0.78, 33.8], [7.51, 10.34, 33.77], [9.78, 13.76, 32.55], [3.8, 11.92, 32.36], [5.48, 9.75, 32.04], [7.44, 14.17, 32.07], [8.19, 8.87, 31.93], [1.51, 0.24, 31.67], [8.56, 11.61, 31.71], [2.96, 9.75, 31.6], [6.02, 12.24, 31.45], [5.01, 1.2, 30.12], [9.73, 13.63, 30.11], [4.29, 11.89, 29.34], [4.05, 9.07, 29.62], [6.82, 10.8, 29.74], [8.76, 9.03, 29.07], [6.76, 13.62, 29.51], [9.56, 11.18, 29.57], [4.48, 14.28, 29.26], [6.96, 7.87, 39.47], [8.45, 6.09, 39.46], [2.66, 4.03, 38.96], [4.64, 8.34, 39.01], [5.42, 3.03, 39.02], [7.72, 1.41, 38.49], [5.83, 5.81, 38.48], [7.63, 3.99, 38.58], [3.19, 6.45, 38.58], [3.74, 2.75, 37.29], [6.85, 8.09, 37.08], [8.69, 6.04, 36.71], [1.37, 3.19, 36.65], [3.84, 5.12, 36.66], [6.13, 3.52, 36.31], [4.13, 7.85, 36.26], [6.0, 6.09, 36.03], [9.02, 8.51, 36.03], [2.22, 4.65, 34.9], [3.77, 2.8, 34.85], [7.1, 7.89, 34.38], [7.39, 5.08, 34.34], [2.31, 7.0, 34.33], [4.58, 5.35, 33.95], [1.06, 2.55, 33.89], [4.5, 7.96, 33.79], [5.96, 3.17, 33.76], [8.17, 6.55, 32.53], [2.2, 4.71, 32.5], [3.92, 2.58, 32.08], [5.81, 6.98, 32.02], [6.63, 1.72, 31.94], [2.99, 7.23, 31.57], [6.97, 4.45, 31.64], [1.33, 2.76, 31.34], [4.41, 5.02, 31.46], [6.42, 8.45, 30.11], [7.95, 6.55, 30.03], [2.4, 4.64, 29.73], [2.72, 1.87, 29.59], [5.11, 3.55, 29.67], [7.35, 1.89, 29.28], [5.12, 6.39, 29.39], [7.22, 4.49, 29.12], [2.64, 7.09, 29.16]], "relaxed_positions_A": [[6.35, 6.2, 6.61], [3.17, 0.16, 7.83], [6.06, 3.99, 7.75], [3.78, 2.85, 7.22], [7.63, 2.63, 9.33], [3.36, 14.11, 9.16], [2.58, 3.6, 9.42], [2.8, 6.22, 9.53], [3.82, 2.63, 11.55], [6.41, 3.59, 11.63], [3.75, 0.0, 11.63], [6.58, 6.35, 11.71], [2.82, 6.35, 13.79], [2.66, 3.59, 13.87], [7.51, 0.0, 13.87], [7.58, 2.63, 13.94], [6.48, 6.22, 16.02], [3.75, 0.0, 16.1], [6.41, 3.59, 16.1], [3.92, 2.76, 16.18], [7.67, 2.76, 18.25], [0.0, 0.0, 18.33], [2.66, 3.59, 18.33], [2.73, 6.22, 18.41], [3.82, 2.63, 20.49], [6.41, 3.59, 20.57], [3.75, 0.0, 20.57], [6.58, 6.35, 20.65], [2.87, 6.37, 22.74], [2.73, 3.62, 22.85], [7.46, 0.05, 22.76], [7.63, 2.65, 22.85], [6.62, 6.18, 24.89], [1.75, 7.01, 25.26], [6.39, 3.53, 25.0], [3.97, 2.66, 25.16], [8.08, 3.02, 26.96], [10.41, 13.85, 27.44], [3.57, 3.27, 27.74], [3.59, 5.96, 27.09], [4.16, 13.38, 6.61], [8.49, 7.34, 7.83], [3.88, 11.17, 7.75], [9.1, 10.04, 7.22], [5.44, 9.81, 9.33], [5.55, 6.93, 9.16], [7.9, 10.78, 9.42], [8.12, 13.4, 9.53], [9.14, 9.81, 11.55], [4.22, 10.77, 11.63], [9.07, 7.18, 11.63], [4.39, 13.53, 11.71], [8.14, 13.53, 13.79], [7.98, 10.77, 13.87], [5.32, 7.18, 13.87], [5.39, 9.81, 13.94], [4.29, 13.4, 16.02], [1.56, 7.18, 16.1], [4.22, 10.77, 16.1], [9.24, 9.94, 16.18], [5.48, 9.94, 18.25], [5.32, 7.18, 18.33], [7.98, 10.77, 18.33], [8.05, 13.4, 18.41], [9.14, 9.81, 20.49], [4.22, 10.77, 20.57], [9.07, 7.18, 20.57], [4.39, 13.53, 20.65], [8.15, 13.45, 22.63], [7.93, 10.68, 22.82], [5.36, 7.25, 22.81], [5.29, 9.88, 22.96], [4.11, 13.46, 24.97], [6.69, 14.35, 24.72], [3.96, 10.81, 25.07], [9.06, 9.77, 25.16], [5.21, 10.07, 27.26], [7.01, 7.21, 27.5], [7.88, 10.74, 27.33], [7.78, 13.31, 27.01], [5.4, 0.69, 39.49], [10.02, 13.28, 39.47], [4.23, 11.21, 38.98], [3.08, 1.16, 39.02], [7.0, 10.22, 39.04], [9.29, 8.59, 38.5], [7.41, 13.0, 38.5], [9.2, 11.18, 38.59], [4.76, 13.63, 38.59], [5.31, 9.93, 37.3], [5.29, 0.91, 37.09], [10.26, 13.22, 36.72], [2.94, 10.38, 36.66], [5.41, 12.3, 36.67], [7.7, 10.7, 36.32], [2.58, 0.67, 36.28], [7.57, 13.27, 36.04], [7.47, 1.33, 36.04], [3.8, 11.84, 34.91], [5.35, 9.99, 34.86], [5.55, 0.71, 34.39], [8.96, 12.27, 34.36], [3.88, 14.19, 34.35], [6.15, 12.52, 33.93], [2.61, 9.76, 33.94], [2.94, 0.81, 33.8], [7.51, 10.36, 33.77], [9.75, 13.78, 32.58], [3.79, 11.94, 32.38], [5.49, 9.78, 32.02], [7.41, 14.22, 32.06], [8.19, 8.89, 31.93], [1.49, 0.29, 31.7], [8.51, 11.67, 31.76], [2.98, 9.77, 31.58], [5.99, 12.29, 31.41], [5.06, 1.18, 30.08], [9.77, 13.59, 30.16], [4.28, 11.83, 29.3], [4.05, 9.05, 29.6], [6.87, 10.82, 29.75], [8.72, 8.99, 29.01], [6.82, 13.6, 29.46], [9.5, 11.15, 29.62], [4.53, 14.2, 29.28], [6.97, 7.87, 39.49], [8.45, 6.1, 39.47], [2.66, 4.03, 38.98], [4.65, 8.34, 39.02], [5.43, 3.04, 39.04], [7.73, 1.41, 38.5], [5.84, 5.81, 38.5], [7.64, 4.0, 38.59], [3.2, 6.45, 38.59], [3.75, 2.75, 37.3], [6.85, 8.09, 37.09], [8.69, 6.04, 36.72], [1.38, 3.2, 36.66], [3.84, 5.12, 36.67], [6.13, 3.52, 36.32], [4.14, 7.85, 36.28], [6.01, 6.09, 36.04], [9.03, 8.51, 36.04], [2.23, 4.66, 34.91], [3.78, 2.8, 34.86], [7.11, 7.89, 34.39], [7.39, 5.09, 34.36], [2.31, 7.01, 34.35], [4.58, 5.34, 33.94], [1.08, 2.56, 33.85], [4.51, 7.96, 33.81], [5.95, 3.18, 33.76], [8.17, 6.57, 32.54], [2.19, 4.72, 32.49], [3.98, 2.64, 32.09], [5.81, 7.01, 32.03], [6.62, 1.73, 31.92], [2.99, 7.25, 31.59], [6.95, 4.47, 31.69], [1.31, 2.8, 31.3], [4.42, 5.04, 31.46], [6.44, 8.45, 30.09], [7.96, 6.53, 30.04], [2.48, 4.62, 29.71], [2.74, 1.84, 29.63], [5.2, 3.55, 29.67], [7.39, 1.82, 29.26], [5.06, 6.41, 29.44], [7.4, 4.37, 29.17], [2.64, 7.08, 29.16]], "largest_force_eV_per_A": 0.026}, "notes_on_the_results": {"warnings": ["The joined cell has rearranged, moving an atom of Ag in AgGaTe₂ by 1.7 Å, and another search could end elsewhere."]}, "run_times": ["structure search with the learned potential PET-MAD and D3 (170 atoms): 396 s on 16 vCPUs (AMD EPYC).", "r²SCAN+rVV10 potentials and edges of a bulk crystal in our DFT code (8 atoms): 8 s on 16 vCPUs (AMD EPYC).", "HSE06 band edges of a bulk crystal in our DFT code (8 atoms): 13 s on 16 vCPUs (AMD EPYC).", "r²SCAN+rVV10 relaxation of a slab in our DFT code, 3 runs (80 to 170 atoms): 112 to 762 s each on 16 vCPUs (Intel Xeon).", "r²SCAN+rVV10 single point of a slab in our DFT code, 3 runs (80 to 170 atoms): 135 to 972 s each on 16 vCPUs (Intel Xeon)."]}